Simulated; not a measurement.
{"formula": "Ag2HgSiS4", "space_group": "Pmn2_1", "property": "infrared spectrum", "method": {"name": "r²SCAN, from the harmonic vibrations at Γ and the Born charges", "program": "dft", "known_error": "In our tests of r²SCAN on 200 measured infrared and Raman lines of 41 crystals, half of the frequencies were within 1.6% and nine in ten within 7%, soft ones worst, but no intensity was compared with a measurement."}, "notes": ["By symmetry, the optical modes are 10A2, seen in Raman spectra alone; and 13A1 + 9B1 + 13B2, seen in both Raman and infrared spectra.", "Only a few kinds of bond are examined in naming a mode's motion, so it may also stretch others.", "The lines are at their harmonic, transverse frequencies. Stability away from Γ wasn't calculated. Intensities are areas, averaged over directions and for a mole of the formula as it's written. A relative one has the largest as 100, and is null where symmetry forbids the line. Brackets give the direction of the field that is absorbed. Only the main shares of the kinetic energy are given.", "The values leave out spin–orbit coupling.", "The remaining notes are on the crystal's structure and ground state.", "r²SCAN puts Cu's and Ag's filled d levels too high, so such a compound's gap is typically 0.6 to 1.1 eV too narrow, and can close."], "caution": "Some of these results are doubtful; see the notes after them.", "values": {"infrared_active_lines": 35, "strongest_line_cm-1": 474, "its_intensity_km_per_mol": 730, "total_intensity_km_per_mol": 2723, "highest_polar_longitudinal_frequency_cm-1": 534, "lines": [{"frequency_cm-1": 23, "symmetry": "B1 (∥ a)", "relative_intensity": 1, "raman_active": true, "kinetic_energy": "Hg 50%, Ag 42%"}, {"frequency_cm-1": 27, "symmetry": "A2", "relative_intensity": null, "raman_active": true, "kinetic_energy": "Hg 72%, Ag 18%"}, {"frequency_cm-1": 28, "symmetry": "A1 (∥ c)", "relative_intensity": 0, "raman_active": true, "kinetic_energy": "Hg 47%, Ag 43%"}, {"frequency_cm-1": 31, "symmetry": "A2", "relative_intensity": null, "raman_active": true, "kinetic_energy": "Ag 74%"}, {"frequency_cm-1": 33, "symmetry": "B2 (∥ b)", "relative_intensity": 0, "raman_active": true, "kinetic_energy": "Hg 57%, Ag 36%"}, {"frequency_cm-1": 38, "symmetry": "A1 (∥ c)", "relative_intensity": 0, "raman_active": true, "kinetic_energy": "Hg 53%, Ag 39%"}, {"frequency_cm-1": 47, "symmetry": "A2", "relative_intensity": null, "raman_active": true, "kinetic_energy": "Ag 92%"}, {"frequency_cm-1": 51, "symmetry": "B1 (∥ a)", "relative_intensity": 0, "raman_active": true, "kinetic_energy": "Ag 91%"}, {"frequency_cm-1": 54, "symmetry": "B2 (∥ b)", "relative_intensity": 0, "raman_active": true, "kinetic_energy": "Hg 65%, Ag 25%"}, {"frequency_cm-1": 60, "symmetry": "A1 (∥ c)", "relative_intensity": 0, "raman_active": true, "kinetic_energy": "Ag 72%, Hg 21%"}, {"frequency_cm-1": 62, "symmetry": "B2 (∥ b)", "relative_intensity": 0, "raman_active": true, "kinetic_energy": "Ag 81%"}, {"frequency_cm-1": 68, "symmetry": "A2", "relative_intensity": null, "raman_active": true, "kinetic_energy": "Ag 88%"}, {"frequency_cm-1": 68, "symmetry": "A1 (∥ c)", "relative_intensity": 1, "raman_active": true, "kinetic_energy": "Ag 57%, Hg 30%"}, {"frequency_cm-1": 72, "symmetry": "B1 (∥ a)", "relative_intensity": 0, "raman_active": true, "kinetic_energy": "Ag 91%"}, {"frequency_cm-1": 83, "symmetry": "B2 (∥ b)", "relative_intensity": 0, "raman_active": true, "kinetic_energy": "Ag 75%, Hg 23%"}, {"frequency_cm-1": 119, "symmetry": "B1 (∥ a)", "relative_intensity": 25, "raman_active": true, "kinetic_energy": "S 55%, Ag 21%", "motion": "shifts SiS₄ groups"}, {"frequency_cm-1": 132, "symmetry": "B2 (∥ b)", "relative_intensity": 18, "raman_active": true, "kinetic_energy": "S 51%, Ag 26%, Si 18%", "motion": "shifts SiS₄ groups"}, {"frequency_cm-1": 147, "symmetry": "A1 (∥ c)", "relative_intensity": 20, "raman_active": true, "kinetic_energy": "S 52%, Ag 26%, Si 17%", "motion": "shifts SiS₄ groups"}, {"frequency_cm-1": 155, "symmetry": "A2", "relative_intensity": null, "raman_active": true, "kinetic_energy": "S 67%, Si 24%", "motion": "shifts SiS₄ groups"}, {"frequency_cm-1": 170, "symmetry": "A1 (∥ c)", "relative_intensity": 1, "raman_active": true, "kinetic_energy": "S 55%, Si 26%, Ag 18%", "motion": "shifts SiS₄ groups"}, {"frequency_cm-1": 176, "symmetry": "A2", "relative_intensity": null, "raman_active": true, "kinetic_energy": "S 87%", "motion": "turns SiS₄ groups"}, {"frequency_cm-1": 184, "symmetry": "B2 (∥ b)", "relative_intensity": 0, "raman_active": true, "kinetic_energy": "S 62%, Si 24%", "motion": "shifts SiS₄ groups"}, {"frequency_cm-1": 206, "symmetry": "B1 (∥ a)", "relative_intensity": 2, "raman_active": true, "kinetic_energy": "S 91%", "motion": "turns SiS₄ groups"}, {"frequency_cm-1": 208, "symmetry": "A2", "relative_intensity": null, "raman_active": true, "kinetic_energy": "S 94%", "motion": "turns SiS₄ groups"}, {"frequency_cm-1": 212, "symmetry": "A1 (∥ c)", "relative_intensity": 3, "raman_active": true, "kinetic_energy": "S 93%", "motion": "turns SiS₄ groups"}, {"frequency_cm-1": 221, "symmetry": "B1 (∥ a)", "relative_intensity": 0, "raman_active": true, "kinetic_energy": "S 100%", "motion": "turns SiS₄ groups"}, {"frequency_cm-1": 227, "symmetry": "B2 (∥ b)", "relative_intensity": 0, "raman_active": true, "kinetic_energy": "S 91%", "motion": "turns SiS₄ groups"}, {"frequency_cm-1": 245, "symmetry": "A2", "relative_intensity": null, "raman_active": true, "kinetic_energy": "S 91%", "motion": "bends SiS₄ groups"}, {"frequency_cm-1": 250, "symmetry": "B1 (∥ a)", "relative_intensity": 7, "raman_active": true, "kinetic_energy": "S 86%", "motion": "bends SiS₄ groups"}, {"frequency_cm-1": 260, "symmetry": "A1 (∥ c)", "relative_intensity": 0, "raman_active": true, "kinetic_energy": "S 97%", "motion": "bends SiS₄ groups"}, {"frequency_cm-1": 263, "symmetry": "B1 (∥ a)", "relative_intensity": 3, "raman_active": true, "kinetic_energy": "S 86%", "motion": "bends SiS₄ groups"}, {"frequency_cm-1": 264, "symmetry": "B2 (∥ b)", "relative_intensity": 0, "raman_active": true, "kinetic_energy": "S 96%", "motion": "bends SiS₄ groups"}, {"frequency_cm-1": 272, "symmetry": "A2", "relative_intensity": null, "raman_active": true, "kinetic_energy": "S 88%", "motion": "bends SiS₄ groups"}, {"frequency_cm-1": 277, "symmetry": "B2 (∥ b)", "relative_intensity": 9, "raman_active": true, "kinetic_energy": "S 88%", "motion": "bends SiS₄ groups"}, {"frequency_cm-1": 278, "symmetry": "A1 (∥ c)", "relative_intensity": 11, "raman_active": true, "kinetic_energy": "S 86%", "motion": "bends SiS₄ groups"}, {"frequency_cm-1": 285, "symmetry": "B2 (∥ b)", "relative_intensity": 0, "raman_active": true, "kinetic_energy": "S 92%", "motion": "bends SiS₄ groups"}, {"frequency_cm-1": 290, "symmetry": "A1 (∥ c)", "relative_intensity": 0, "raman_active": true, "kinetic_energy": "S 90%", "motion": "bends SiS₄ groups"}, {"frequency_cm-1": 386, "symmetry": "B2 (∥ b)", "relative_intensity": 1, "raman_active": true, "kinetic_energy": "S 100%", "motion": "stretches Si–S symmetrically"}, {"frequency_cm-1": 389, "symmetry": "A1 (∥ c)", "relative_intensity": 0, "raman_active": true, "kinetic_energy": "S 100%", "motion": "stretches Si–S symmetrically"}, {"frequency_cm-1": 474, "symmetry": "B1 (∥ a)", "relative_intensity": 100, "raman_active": true, "kinetic_energy": "Si 63%, S 37%", "motion": "stretches Si–S antisymmetrically"}, {"frequency_cm-1": 483, "symmetry": "A2", "relative_intensity": null, "raman_active": true, "kinetic_energy": "Si 62%, S 38%", "motion": "stretches Si–S antisymmetrically"}, {"frequency_cm-1": 485, "symmetry": "A1 (∥ c)", "relative_intensity": 99, "raman_active": true, "kinetic_energy": "Si 61%, S 39%", "motion": "stretches Si–S antisymmetrically"}, {"frequency_cm-1": 497, "symmetry": "A1 (∥ c)", "relative_intensity": 5, "raman_active": true, "kinetic_energy": "Si 63%, S 37%", "motion": "stretches Si–S antisymmetrically"}, {"frequency_cm-1": 505, "symmetry": "B2 (∥ b)", "relative_intensity": 0, "raman_active": true, "kinetic_energy": "Si 64%, S 36%", "motion": "stretches Si–S antisymmetrically"}, {"frequency_cm-1": 514, "symmetry": "B2 (∥ b)", "relative_intensity": 62, "raman_active": true, "kinetic_energy": "Si 64%, S 36%", "motion": "stretches Si–S antisymmetrically"}]}, "structure": {"cell": {"a": 7.665, "b": 7.04, "c": 6.636}, "sites": [["Ag", "4b", 0.2412, 0.1707, 0], ["Hg", "2a", 0, 0.3673, 0.4858], ["Si", "2a", 0, 0.6756, 0.9825], ["S", "2a", 0, 0.3913, 0.8726], ["S", "2a", 0, 0.6852, 0.3037], ["S", "4b", 0.2252, 0.827, 0.8778]], "relaxed_in": "r²SCAN", "starting_structure": "a guess, made by putting other elements into another crystal's structure, and relaxing or resizing it with learned potentials"}, "ground_state": {"method": "r²SCAN", "program": "dft", "energy_above_hull_meV_per_atom": 0, "magnetic_order": "none"}, "notes_on_the_results": {"notes": ["The second strongest line, at 485 cm⁻¹, is 99% as strong as the strongest, so a small error could make them change places.", "The Born charges, as means over directions and each element's atoms, are 1.08 for Ag, 2.62 for Hg, 2.95 for Si and −1.93 for S. A line's dipole needn't follow from the mean Born charges, since their principal values run from −3.33 to −1.07 for S."]}, "run_times": {"this_property": ["r²SCAN DFPT Γ-point phonons, permittivity and Born charges with their ground state (16 atoms, 72 k-points, 294-point k-mesh for the density and further k-points of its own for the field's response): 4.0 min on 16 vCPUs (AMD EPYC).", "r²SCAN DFPT Γ-point phonons with their ground state (16 atoms, 250 k-points): 3.8 min on 16 vCPUs (AMD EPYC).", "Together these used 2.1 vCPU-hours."]}}